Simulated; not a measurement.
{"formula": "Pd4Au7", "space_group": "P-1", "property": "orbital make-up of the electronic states", "method": {"name": "r²SCAN, with Löwdin's projections of the states", "program": "our DFT code", "known_error": "In our tests on 61 crystals, our DFT code and VASP agreed within 0.05 eV on a centre and 1 point on a share nine times in ten, but another choice of orbitals often changes a share by 10 to 60% of itself, and typically moves a centre by 0.1 eV, or by 0.3 for an early metal's d and 0.7 for a metal's p."}, "notes": ["Our DFT code projects the states on free atoms' orbitals, made orthogonal by Löwdin's method, and our own script averages over energy, so counts and shares are approximate.", "A shell's centre is the mean energy of the middle 80% of its filled states, over all its element's atoms, and its marks are the means around their 10% and 90% points. Its count includes its share of the bonds, so a formally empty shell has one too.", "Energies are from the Fermi level, and states are counted down to −12 eV. A shell may have gaps between its marks, so its centre is a mean and needn't be a level. Weight in a distant band can pull a mark far out, and the centre too.", "Densities of states are of both spins, and are converged to about 5%, except beside narrow peaks and in dips. Those at the Fermi level are averaged over about 0.1 eV, so beside a steep edge they take in its tail.", "The rest of the states lies in shells that aren't named, such as most elements' outer s, or in no orbital, as between the atoms. Most metals' empty p shells aren't projected on, so their neighbours' counts and shares take in part of that weight.", "These states are calculated without spin–orbit coupling, which would split Au 5d."], "structure": {"cell": {"a": 4.941, "b": 4.958, "c": 7.564, "alpha": 90.09, "beta": 83.92, "gamma": 80.43}, "sites": [["Pd", "2i", 0.1817, 0.6373, 0.2727], ["Pd", "2i", 0.456, 0.0922, 0.1816], ["Au", "1a", 0, 0, 0], ["Au", "2i", 0.0855, 0.8177, 0.6386], ["Au", "2i", 0.2772, 0.45, 0.9102], ["Au", "2i", 0.365, 0.2722, 0.5459]], "relaxed_in": "r²SCAN", "starting_structure": "a guess, made by putting other elements into another crystal's structure, and relaxing or resizing it with learned potentials"}, "values": {"filled_shells": {"Pd 4d": {"electrons_per_atom": 9.4, "centre_eV": -2.08, "lower_mark_eV": -4.8, "upper_mark_eV": -0.7}, "Au 5d": {"electrons_per_atom": 9.7, "centre_eV": -4.07, "lower_mark_eV": -5.9, "upper_mark_eV": -1.6}}, "states_at_the_fermi_level_per_eV_per_atom": 0.29, "mean_states_per_eV_per_atom_in_ranges_from_the_fermi_level": {"−1.5 to 0 eV": 1.33, "−0.3 to 0 eV": 0.31, "0 to 0.3 eV": 0.3, "0 to 1.5 eV": 0.28}, "shares_at_the_fermi_level_percent": {"Pd 4d": 43, "Au 5d": 18, "the rest": 39}, "states_at_the_fermi_level_per_eV_per_atom_of_its_element": {"Pd 4d": 0.34, "Au 5d": 0.082}}, "ground_state": {"method": "r²SCAN", "program": "our DFT code", "energy_above_hull_meV_per_atom": 0, "magnetic_order": "none"}, "notes_on_the_results": {"notes": ["Within 1.5 eV of the Fermi level the density of states, per eV and atom and averaged over about 0.1 eV, is highest (1.93) at −1.00 eV. Within 1.5 eV of the Fermi level it is lowest (0.27) at +1.20 eV."]}, "run_times": {"this_property": ["Our DFT code, r²SCAN single point with density of states (11 atoms, 280 k-points, 1,764-point k-mesh for the density of states): 1.9 min on 16 vCPUs (AMD EPYC)."]}}